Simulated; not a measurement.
{"subject": "The ideal tensile strength of the Σ9 (221)[1-10] symmetric tilt boundary of Au (fcc), with Tl in place of Au", "series": ["Tensile strength of the Σ9 (221)[1-10] symmetric tilt boundary of Au (fcc) with guests, at 2.0 atoms per nm²", "Tensile strength of grain boundaries of Au (fcc) with Tl"], "method": "Plane-wave PAW DFT in VASP 6.6.1 (our patched build, which its runs name), at 0 K, without vibrations or spin–orbit coupling. A periodic bicrystal is stretched along its boundaries' normal, with its width held at the bulk's and no shear strain, and its atoms are relaxed at each step. The strength is the highest normal stress on that path. r²SCAN, PBEsol and RPBE each have a path of their own, on their own lattice and with their own random shaking. The cell is too small for a crack or a dislocation to start locally, so this is an ideal strength, far above a real one. The cell has 76 sites, is 5.8 Å across at its narrowest, and has two equivalent boundaries about 13 Å apart. Their starting form was proposed by a search on potentials, relaxed by DFT in our DFT code, and scaled to VASP's lattice. Strains count from that clean cell's height. Each boundary has one Tl atom for every 0.51 nm², started at the site that was lowest for it in a wider cell, though another may be lower at this coverage. Whether so much would gather there isn't tested. A large guest's path starts compressed, and that of a small one on a site may start stretched. The clean boundary is pulled in the same cell, which may be wider than its smallest repeat, and so weaker. The steps are of 3% strain, until the stress has fallen by a fifth, or for three steps after its highest. A bicrystal goes on past such a fall while it has slid more than it has opened, and for up to six steps after its highest while its stress is rising again. Two more, of 1.5% and 0.75%, then start from the highest point so far, and from any earlier peak that it fell a fifth from. In a bicrystal they also start wherever a steep rise broke off, if it could have passed the highest stress by a tenth within them. Each step's start is shaken by 0.02 Å, and relaxed without symmetry, by an optimiser of ours, to 0.008 eV/Å, or until its stress is 30% under the highest. So a stress that is marked as not fully relaxed shows only where we stopped, and might have fallen to nothing. No test for saddles follows, and the highest point usually lies slightly past an instability. The datasets are Au and Tl_d, the cutoff is 450 eV, and the Gaussian smearing is 0.15 eV. The bicrystal's mesh is 5×3×1. Stresses are corrected for the basis's own (Pulay) stress, which was found from the bulk's energies, and is +0.0 GPa in r²SCAN. The k-points that are listed for the lattice's runs are counted before the crystal's symmetry reduced them. The paths have no spin.", "known_errors": "In our tests, other shaking and a finer k-mesh changed 15 strengths of six boundaries by a median 2%, but one by over 10% (Cu with Bi), and moved Cu's stresses before the peak by up to 9% of its strength, and Al's by about 5%. Merely rerunning an Ir boundary that rearranges changed its strength by up to 12%. Doubling the cell's narrow side lowered the strength of Mo's Σ5 (310) by 11%, and made the Σ3 (111) of Mo and W give way sooner too, but didn't change that of NiAl's Σ5 (310). A second code, our DFT code, with the unstretched cell's height and shear relaxed, gave seven r²SCAN strengths from 5% lower to 0.5% higher. ", "lab_check": "This sort passed its lab check, of the sign of a guest's effect in metals, but with no margin. By the median of two or three boundaries, r²SCAN had the right sign for 36 of 37 pairs of guest and metal that mechanical tests find embrittled, and for 4 of 6 that they find strengthened. Three of those six changes are within 2% of zero, and it wrongly has Th weaken Ir by about 30%. Two more pairs had too few values. Most of the measurements are loose, and the strengths' sizes are unchecked.", "doubts": ["Some of these results are doubtful; see the notes after them."], "the_clean_boundary": {"strain_percent_and_stress_GPa": {"r²SCAN": [[0.0], [3.0], [6.0], [9.0, 8.1], [9.75, 8.3], [10.5, 6.5], [12.0], [15.0, 7.3], [18.0, 7.3]], "PBEsol": [[0.0], [3.0], [6.0], [9.0, 10.5], [12.0, 11.9], [15.0, 13.2], [16.5, 13.8], [17.25, 14.0], [18.0, 9.1, "not fully relaxed"]], "RPBE": [[0.0], [3.0], [6.0], [9.0, 5.7], [9.75, 3.9, "not fully relaxed"], [10.5, 4.0, "not fully relaxed"], [12.0, 4.0], [15.0, 3.8, "not fully relaxed"], [18.0, 3.4, "not fully relaxed"]]}, "strength_GPa": {"r²SCAN": 8.3, "PBEsol": 14.0, "RPBE": 5.7}, "r²SCAN_at_the_highest_stress": {"mean_sideways_stress_GPa": 9.3, "shear_stress_on_the_plane_GPa": 0.0}, "r²SCAN_structures": {"most_stretched_bond": {"atoms": "Au–Au", "length_A": {"at_0_percent": 3.01, "at_the_highest_stress": 3.71}, "its_nearer_atom_from_a_boundary_A": 1.8}, "roomiest_hole": {"at_0_percent": {"radius_to_the_nearest_nucleus_A": 2.2, "that_atom's_first_distance_from_a_boundary_A": 1}, "at_the_highest_stress": {"radius_to_the_nearest_nucleus_A": 2.4, "that_atom's_first_distance_from_a_boundary_A": 1}, "at_18_percent": {"radius_to_the_nearest_nucleus_A": 2.7, "that_atom's_first_distance_from_a_boundary_A": 1}}, "largest_sideways_slip_between_neighbours_A": {"at_the_highest_stress": 0.3, "at_18_percent": 1.7}}}, "the_boundary_with_Tl": {"strain_percent_and_stress_GPa": {"r²SCAN": [[0.0, -0.8], [3.0, 3.4], [6.0, 6.0], [7.5, 6.9], [8.25, 4.8, "not fully relaxed"], [9.0, 5.3], [12.0, 6.5], [13.5, 6.8], [14.25], [15.0, 6.5], [18.0, 4.5, "not fully relaxed"]], "PBEsol": [[0.0, -0.9], [3.0, 4.2], [6.0, 7.7], [9.0, 9.8], [10.5, 10.5], [11.25, 10.9], [12.0, 7.6, "not fully relaxed"], [15.0, 6.9, "not fully relaxed"], [18.0, 6.8, "not fully relaxed"]], "RPBE": [[0.0, -0.9], [3.0, 2.3], [6.0, 2.6], [9.0, 3.0], [12.0, 3.6], [15.0, 4.5], [15.75, "not fully relaxed"], [16.5, 3.1, "not fully relaxed"], [18.0, 3.1, "not fully relaxed"]]}, "last_stress_before_it_first_gave_way_GPa": {"r²SCAN": 6.9}, "strength_GPa": {"r²SCAN": 7.0, "PBEsol": 10.9, "RPBE": 4.5}, "r²SCAN_at_the_highest_stress": {"mean_sideways_stress_GPa": 9.0, "shear_stress_on_the_plane_GPa": 0.1}, "r²SCAN_structures": {"most_stretched_bond": {"atoms": "Au–Au", "length_A": {"at_0_percent": 2.98, "at_the_highest_stress": 4.64}, "its_nearer_atom_from_a_boundary_A": 1.8}, "roomiest_hole": {"at_0_percent": {"radius_to_the_nearest_nucleus_A": 2.3, "that_atom's_first_distance_from_a_boundary_A": 1}, "at_the_highest_stress": {"radius_to_the_nearest_nucleus_A": 2.5, "that_atom's_first_distance_from_a_boundary_A": 1}, "at_18_percent_not_fully_relaxed": {"radius_to_the_nearest_nucleus_A": 3.6, "that_atom's_first_distance_from_a_boundary_A": 3}}, "largest_sideways_slip_between_neighbours_A": {"at_the_highest_stress": 1.4, "at_18_percent_not_fully_relaxed": 3.2}}}, "result": {"strength_GPa": {"r²SCAN": 7.0, "PBEsol": 10.9, "RPBE": 4.5}, "change_from_the_clean_boundary_percent": {"r²SCAN": -15.0, "PBEsol": -22.5, "RPBE": -20.2}, "agreement": "The methods span 58% of the highest strength. In r²SCAN, PBEsol and RPBE it's weaker than the clean boundary. In r²SCAN and RPBE a boundary rearranged before its highest stress, so that comparison is less sure."}, "structure": {"about": "The bicrystal at its highest stress, relaxed in r²SCAN, in Cartesian Å. Its boundaries began near 0.5 and 0.0 of its height.", "cell": [[5.836, 0.0, 0.0], [2.918, 8.755, 0.0], [0.0, 0.0, 30.652]], "atoms": ["Au 2.24 1.43 0.47", "Au 6.63 5.18 2.27", "Au 8.08 7.45 1.26", "Au 0.79 0.62 2.89", "Au 2.20 3.16 3.87", "Au 6.61 5.44 5.03", "Au 8.07 7.92 5.14", "Au 0.75 1.58 5.91", "Au 2.22 3.90 7.20", "Au 6.62 6.49 7.64", "Au 2.19 0.45 8.11", "Au 6.57 2.78 9.41", "Au 2.16 5.20 10.18", "Au 6.54 7.75 10.18", "Au 2.14 1.22 11.45", "Au 6.52 3.76 12.42", "Au 2.15 5.68 14.07", "Au 2.13 2.94 14.84", "Au 6.53 7.00 16.17", "Au 2.15 3.60 17.63", "Au 0.68 1.30 16.75", "Au 8.00 8.13 18.38", "Au 6.53 5.63 18.99", "Au 2.14 3.37 20.43", "Au 0.70 0.82 20.56", "Au 8.01 7.04 21.19", "Au 6.56 4.83 22.57", "Au 2.19 2.19 22.98", "Au 6.58 8.30 23.40", "Au 2.21 6.08 24.78", "Au 6.61 3.55 25.40", "Au 2.23 1.01 25.54", "Au 6.61 7.54 26.87", "Au 2.23 5.01 27.60", "Au 6.63 3.08 29.22", "Au 2.25 0.77 28.34", "Au 6.62 5.82 30.07", "Au 5.17 1.43 0.47", "Au 5.16 7.44 1.26", "Au 3.71 0.64 2.94", "Au 5.18 3.15 3.87", "Au 3.70 5.39 5.15", "Au 5.14 7.92 5.15", "Au 3.67 1.64 5.86", "Au 5.13 3.90 7.20", "Au 3.70 6.58 7.72", "Au 5.10 0.43 8.10", "Au 3.65 2.71 9.45", "Au 5.09 5.20 10.17", "Au 3.62 7.69 10.30", "Au 5.11 1.22 11.46", "Au 3.60 3.74 12.38", "Au 5.07 5.69 14.07", "Au 3.60 7.96 13.06", "Au 5.07 2.95 14.84", "Au 3.61 7.31 15.91", "Au 5.06 3.60 17.63", "Au 3.60 1.29 16.75", "Au 5.04 8.12 18.37", "Au 3.61 5.59 19.10", "Au 5.07 3.36 20.43", "Au 3.61 0.82 20.58", "Au 5.10 7.04 21.19", "Au 3.64 4.83 22.56", "Au 5.11 2.18 22.98", "Au 3.66 8.30 23.40", "Au 5.12 6.08 24.78", "Au 3.69 3.55 25.39", "Au 5.16 1.00 25.54", "Au 3.69 7.50 26.97", "Au 5.19 5.01 27.60", "Au 3.71 3.09 29.22", "Au 5.16 0.77 28.34", "Au 3.70 6.13 29.81", "Tl 6.52 8.86 13.84", "Tl 3.71 4.27 1.48"]}, "notes_on_the_results": {"doubts": ["At its highest point in RPBE the fixed cell also bears a shear stress, of up to 6% of its strength, so grains that were free to slide might give another value.", "In r²SCAN, the boundary with Tl has a step that didn't converge, so its highest stress is less sure.", "In r²SCAN, the boundary with Tl gave way in part before its highest stress, so that is a rearranged structure's, and may depend much on the steps and the shaking.", "In RPBE, the boundary with Tl left its starting form before its highest stress, as neighbours slid by over 1 Å, so that is a rearranged structure's."]}, "run_times": ["r²SCAN stresses of the perfect crystal, for its lattice, in VASP (1 atoms): 105 s on 16 vCPUs (AMD EPYC).", "PBEsol stresses of the perfect crystal, for its lattice, in VASP (1 atoms): 40 s on 16 vCPUs (AMD EPYC).", "RPBE stresses of the perfect crystal, for its lattice, in VASP (1 atoms): 52 s on 16 vCPUs (AMD EPYC).", "r²SCAN relaxation in VASP, 20 runs (76 atoms): 2,146 to 23,118 s each on 32 vCPUs (AMD EPYC, Intel Xeon).", "PBEsol relaxation in VASP, 18 runs (76 atoms): 759 to 12,693 s each on 32 vCPUs (AMD EPYC, Intel Xeon).", "RPBE relaxation in VASP, 18 runs (76 atoms): 868 to 13,019 s each on 32 vCPUs (AMD EPYC, Intel Xeon)."]}